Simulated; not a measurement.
{"property": "how strain changes a point defect's energies", "host": "α-quartz", "formula": "SiO2", "defect": "As on a site of Si paired with F on a site of O", "symbol": "As_Si–F_O", "method": "Plane-wave PAW DFT, in a supercell of 144 sites with one k-point away from Γ, Gaussian smearing of 0.01 eV and no symmetry, at 0 K and without vibrations, dispersion or spin–orbit coupling. Each charge starts from its own lowest site, structure and spin, which a search of many sites, rebonded shapes and random moves had found in r²SCAN and HSE06, without strain and with an older build. HSE06 relaxed the atoms to 0.005 eV/Å without strain, and to 0.01 at each strain of the series. DD-r²SCAN and r²SCAN each moved the atoms again, without strain. Each method has its own lattice and elastic constants, and its cutoff's middle is 510 eV in HSE06, 570 eV in DD-r²SCAN and 570 eV in r²SCAN. DD-r²SCAN is a dielectric-dependent global hybrid on r²SCAN, whose 41.7% of exact exchange is the inverse of r²SCAN's optical permittivity. G₀W₀ gives only the slope of the host's gap, on r²SCAN's orbitals and lattice and among 4×4×2 k-points, and warned that its gap or screening isn't converged. Each relaxed cell was searched for lower electronic states. A strained one starts from the unstrained structure and magnetic order, so another form may come lower under strain. Dipoles come from the stress less the perfect supercell's, averaged over the defect's own symmetry. Charged formation energies have Kumagai and Oba's correction, with r²SCAN's static permittivity and its slope in the strain. Their dipoles take the band edge's own slope, in place of the program's estimated offset.", "known_error": "Against measurements, and as a share of their mean size, HSE06 missed the volumes of 12 dopants in Si, Ge, GaAs and diamond by 20% on average, the pressure shifts of 16 levels in Si, Ge, GaAs and InP by 19%, and the traceless dipoles of 6 defects in Si and diamond by 26%, with every clear sign right. Most of those levels' shifts are largely the band's own. No other host was checked, and so no oxide or nitride.", "definitions": "Strain and stress are positive in tension. The conventional cell's a lies along x and its b in the plane of x and y, and tensors are listed as xx, yy, zz, yz, xz and xy. The elastic dipole is minus the formation energy's slope in the strain, with the atoms' chemical potentials fixed. The relaxation volume is that energy's slope in the pressure, where 1 Å³ is 6.24 meV/GPa. It's the crystal's change of volume at a fixed number of sites. An atom's listed neighbours are only its nearest, and may leave out bonds that are over about a tenth longer. A charged defect's values depend on where its electrons go, and have the Fermi level tied to the valence band's top unless they name the conduction band. Where a strain splits either edge, dipoles and slopes take its mean, while the series takes the highest valence state and the lowest conduction one. Under biaxial strain the crystal is a film on the named plane with a free face, and under uniaxial stress a bar along the named direction with free sides, both by linear elasticity. Slopes are for the printed orientation under each equivalent plane or direction. The series takes at each sign the one that lowers the energy most, as if the defect could turn. Each charge is oriented and turned by itself, so the difference of two charges' printed slopes needn't be a level's. The values hold only for the printed form and its copies under the host's symmetry. Any form on an unlike site or along an unlike bond wasn't strained, though it can lie close in energy and have slopes of the other sign.", "notes": ["In this host relaxation volumes, and the slopes that follow from them, can depend on the supercell's size. In r²SCAN a larger supercell changed 5 of 14 tested states' relaxation volumes in this host by 12 to 26%.", "A charged state's volume from the pressure series' energies is rough in this host. A level that involves a strongly relaxed state can depend on the cell. ", "At the charge +2: In the search this pair lay above its separated parts at every Fermi level, so it isn't bound, and would last only while they can't move.", "At a biaxial strain of +2% in HSE06, the charge -2 may have changed its form, as an atom moved 0.38 Å.", "In HSE06 the relaxation volume of the charge -2 is 13.9 Å³ by the energies at the two pressures, against 10.8 by the stress, so it's unsure or changes quickly with the volume."], "host_crystal": {"space_group": "P3_221", "a_b_c_Å": {"HSE06": [4.982, 4.982, 5.467], "DD-r²SCAN": [4.904, 4.904, 5.392], "r²SCAN": [4.919, 4.919, 5.416]}, "volume_per_atom_Å3": {"HSE06": 13.06, "DD-r²SCAN": 12.48, "r²SCAN": 12.61}, "bulk_modulus_GPa": {"HSE06": 32, "DD-r²SCAN": 36, "r²SCAN": 38}, "elastic_constants_in_HSE06_GPa": {"C11": 87, "C12": -3, "C13": 7, "C14": 20, "C24": -20, "C33": 94, "C44": 55, "C56": 20, "C66": 45}, "band_gap_eV": {"HSE06": 7.7, "DD-r²SCAN": 10.63, "r²SCAN": 6.61}, "gap_under_pressure_meV_per_GPa": {"HSE06": 105.0, "DD-r²SCAN": 129.0, "r²SCAN": 93.1, "G₀W₀": 77.2}, "dipole_to_add_per_unit_charge_for_the_conduction_band_in_HSE06_eV": [3.5, 3.5, 3.0, 0.0, 0.0, 0.0]}, "states": [{"charge": 2, "net_spin_μB": 0, "structure_in_HSE06": {"point_group_within_0.1_Å": "1", "in_words": "One As has 3 O at 1.65 Å and 1 F at 1.66 Å, and lies 0.19 Å from a site of Si, which in the perfect crystal has 4 neighbours at a mean 1.61 Å. One F has 1 As at 1.66 Å, and lies 0.27 Å from a site of O, which in the perfect crystal has 2 neighbours at a mean 1.61 Å. One Si lies between the sites, with 3 O at 1.58 to 1.60 Å and 1 O at 1.82 Å. A site of Si, which in the perfect crystal has 4 neighbours at a mean 1.61 Å, is empty, with 1 F at 1.69 Å and 3 O at 1.82 to 1.84 Å from its middle. The host's other largest moves are O by 0.53 Å, O by 0.49 Å, O by 0.49 Å and O by 0.42 Å.", "nearest_atoms_Å": ["Si 1.69 -0.41 1.53", "As -1.96 0.08 -1.36", "F -0.43 0.23 -0.70", "O 2.40 -0.34 0.12", "O 1.13 1.00 2.02", "O 0.56 -1.51 1.62", "O -2.31 1.58 -1.93", "O -1.89 -1.09 -2.53", "O -2.92 -0.40 -0.10", "O 3.00 -0.79 2.74", "O 4.56 0.07 4.76"]}, "Bader_charges_and_volumes_in_HSE06": "As +3.10 e and 7.2 Å³; F -0.66 e and 17.0 Å³; Si +3.33 e and 2.9 Å³; the perfect host's O -1.68 e and 18.2 Å³; the perfect host's Si +3.35 e and 2.7 Å³", "elastic_dipole_eV": {"HSE06": [-4.0, -5.1, -3.5, 1.5, -3.1, 4.2], "DD-r²SCAN": [-4.2, -4.4, -2.4, 0.9, -3.0, 4.2], "r²SCAN": [-3.9, -3.5, -1.3, 0.6, -2.8, 3.9]}, "relaxation_volume_Å3": {"HSE06": -21.2, "DD-r²SCAN": -16.6, "r²SCAN": -12.8}, "relaxation_volume_with_the_Fermi_level_at_the_conduction_band_Å3": {"HSE06": 12.5, "DD-r²SCAN": 24.7, "r²SCAN": 17.0}, "slopes_of_the_formation_energy": {"meV_per_%_of_biaxial_strain": {"(0 0 1)": {"HSE06": 85, "DD-r²SCAN": 81, "r²SCAN": 71}}, "meV_per_%_of_strain_under_uniaxial_stress": {"[1 0 0]": {"HSE06": 41, "DD-r²SCAN": 37, "r²SCAN": 34}, "[1 1 0]": {"HSE06": -7, "DD-r²SCAN": -19, "r²SCAN": -21}, "[0 1 0]": {"HSE06": 89, "DD-r²SCAN": 85, "r²SCAN": 76}}}}, {"charge": 0, "net_spin_μB": 0, "structure_in_HSE06": {"point_group_within_0.1_Å": "1", "in_words": "One F has 1 Si at 1.57 Å, and lies 0.39 Å from a site of O, which in the perfect crystal has 2 neighbours at a mean 1.61 Å. One As lies between the sites, with 3 O at 1.75 to 1.78 Å. A site of Si, which in the perfect crystal has 4 neighbours at a mean 1.61 Å, is empty, with 3 O at 1.56 to 1.66 Å and 1 F at 1.92 Å from its middle. The host's other largest moves are O by 0.47 Å, O by 0.32 Å and O by 0.30 Å.", "nearest_atoms_Å": ["F -0.29 1.58 -0.68", "As 0.15 -1.36 0.70", "O -1.27 -0.36 0.90", "Si -1.35 2.02 -1.75", "O 1.38 -0.10 1.00", "O 0.21 -1.30 -1.07", "O -3.75 0.24 0.98"]}, "Bader_charges_and_volumes_in_HSE06": "F -0.87 e and 16.8 Å³; As +1.92 e and 14.5 Å³", "elastic_dipole_eV": {"HSE06": [5.6, 5.2, 4.3, -3.5, 0.1, -1.7], "DD-r²SCAN": [7.4, 5.6, 5.0, -2.9, 0.1, -1.5], "r²SCAN": [7.9, 5.4, 5.2, -2.4, 0.2, -1.5]}, "relaxation_volume_Å3": {"HSE06": 25.5, "DD-r²SCAN": 27.0, "r²SCAN": 26.3}, "slopes_of_the_formation_energy": {"meV_per_%_of_biaxial_strain": {"(0 0 1)": {"HSE06": -101, "DD-r²SCAN": -122, "r²SCAN": -122}}, "meV_per_%_of_strain_under_uniaxial_stress": {"[1 0 0]": {"HSE06": -64, "DD-r²SCAN": -74, "r²SCAN": -74}, "[1 1 0]": {"HSE06": -25, "DD-r²SCAN": -25, "r²SCAN": -23}, "[0 1 0]": {"HSE06": -57, "DD-r²SCAN": -56, "r²SCAN": -55}}}}, {"charge": -2, "net_spin_μB": 0, "structure_in_HSE06": {"point_group_within_0.1_Å": "1", "in_words": "One F lies between the sites, with 1 Si at 1.71 Å. One As has 2 O at 1.81 to 1.82 Å and 1 Si at 2.52 Å, and lies 0.34 Å from a site of Si, which in the perfect crystal has 4 neighbours at a mean 1.61 Å. One O lies between the sites, with 2 Si at 1.63 to 1.74 Å. A site of O, which in the perfect crystal has 2 neighbours at a mean 1.61 Å, is empty, with 2 Si at 1.22 to 1.33 Å from its middle. A site of O, which in the perfect crystal has 2 neighbours at a mean 1.61 Å, is empty, with 1 As at 1.28 Å and 1 Si at 1.32 Å from its middle. A site of O, which in the perfect crystal has 2 neighbours at a mean 1.61 Å, is empty, with 1 As at 1.73 Å and 1 Si at 2.04 Å from its middle. In all, the count of empty sites is 3, and that of guests and atoms off their own sites 4. The host's other largest moves are Si by 0.50 Å, O by 0.41 Å, O by 0.33 Å and O by 0.31 Å.", "nearest_atoms_Å": ["O 2.85 -1.11 1.56", "O 1.24 -0.60 0.01", "F -1.66 2.27 -1.12", "As -1.80 -0.28 -0.49", "Si 1.24 -0.87 1.59", "Si -2.93 1.45 -1.92", "Si 3.06 -0.65 -0.11", "O -1.73 -1.67 -1.65", "O -3.09 -1.09 0.51", "O 3.17 -1.86 -1.23", "O -5.53 -0.17 0.61"]}, "Bader_charges_and_volumes_in_HSE06": "F -0.90 e and 13.6 Å³; As +0.98 e and 22.9 Å³; O -1.66 e and 15.7 Å³", "elastic_dipole_eV": {"HSE06": [7.7, -0.4, -1.6, 1.2, 1.7, -1.2], "DD-r²SCAN": [7.8, 0.5, -1.6, 1.4, 1.2, -2.1], "r²SCAN": [6.8, 1.0, -1.0, 1.4, 1.2, -2.0]}, "relaxation_volume_Å3": {"HSE06": 10.8, "DD-r²SCAN": 11.2, "r²SCAN": 10.6}, "relaxation_volume_with_the_Fermi_level_at_the_conduction_band_Å3": {"HSE06": -22.8, "DD-r²SCAN": -30.2, "r²SCAN": -19.2}, "slopes_of_the_formation_energy": {"meV_per_%_of_biaxial_strain": {"(0 0 1)": {"HSE06": -76, "DD-r²SCAN": -86, "r²SCAN": -80}}, "meV_per_%_of_strain_under_uniaxial_stress": {"[1 0 0]": {"HSE06": -74, "DD-r²SCAN": -73, "r²SCAN": -62}, "[1 1 0]": {"HSE06": -1, "DD-r²SCAN": 6, "r²SCAN": 5}, "[0 1 0]": {"HSE06": -33, "DD-r²SCAN": -43, "r²SCAN": -43}}}}], "levels": [{"transition": "(+2/0)", "above_the_valence_band_eV": {"HSE06": 1.65, "DD-r²SCAN": 3.5, "r²SCAN": 0.89}, "growth_of_its_distance_from_the_valence_band_meV_per_GPa": {"HSE06": 146, "DD-r²SCAN": 136, "r²SCAN": 122}, "growth_of_its_distance_from_the_conduction_band_meV_per_GPa": {"HSE06": -41, "DD-r²SCAN": -7, "r²SCAN": -29}}, {"transition": "(0/-2)", "above_the_valence_band_eV": {"HSE06": 6.99, "DD-r²SCAN": 8.86, "r²SCAN": 6.03}, "growth_of_its_distance_from_the_valence_band_meV_per_GPa": {"HSE06": -46, "DD-r²SCAN": -49, "r²SCAN": -49}, "growth_of_its_distance_from_the_conduction_band_meV_per_GPa": {"HSE06": 151, "DD-r²SCAN": 178, "r²SCAN": 142}}], "agreement_of_the_methods": "Each of the defect's volumes and slopes has 3 methods. Of the 20 that aren't close to zero, they agree on every sign, and their range is a median 17% of the largest size. They agree on the order of the charges' volumes.", "series_in_HSE06": {"hydrostatic_pressure": {"volume_change_%": [-1.5, 0.0, 1.5], "pressure_GPa": [0.52, 0.0, -0.45], "band_gap_eV": [7.754, 7.702, 7.649], "charge_+2": {"change_in_formation_energy_meV": [-52, 0, 66], "the_same_at_the_conduction_band_meV": [51, 0, -41], "mean_distance_from_As_to_its_3_nearest_O_Å": [1.654, 1.653, 1.653], "mean_distance_from_F_to_its_1_nearest_As_Å": [1.663, 1.664, 1.664]}, "charge_0": {"change_in_formation_energy_meV": [80, 0, -73], "mean_distance_from_F_to_its_1_nearest_Si_Å": [1.568, 1.568, 1.568], "mean_distance_from_As_to_its_3_nearest_O_Å": [1.767, 1.768, 1.77]}, "charge_-2": {"change_in_formation_energy_meV": [38, 0, -45], "mean_distance_from_F_to_its_1_nearest_Si_Å": [1.711, 1.709, 1.706], "mean_distance_from_As_to_its_2_nearest_O_Å": [1.817, 1.816, 1.816]}, "(+2/0)_above_the_valence_band_eV": [1.72, 1.654, 1.585], "(0/-2)_above_the_valence_band_eV": [6.971, 6.992, 7.006]}, "biaxial_strain_on_(0 0 1)": {"strain_%": [-2.0, -1.0, 0.0, 1.0, 2.0], "stress_GPa": [-1.82, -0.88, 0.0, 0.78, 1.53], "volume_change_per_unit_strain": 1.85, "band_gap_eV": [7.834, 7.768, 7.702, 7.633, 7.55], "rise_of_the_valence_top_beyond_its_mean_slope_meV": [-1, -1, 0, 4, 21], "charge_+2": {"change_in_formation_energy_meV": [-150, -75, 0, 84, 202], "the_same_at_the_conduction_band_meV": [113, 56, 0, -54, -103], "mean_distance_from_As_to_its_3_nearest_O_Å": [1.654, 1.654, 1.653, 1.653, 1.652], "mean_distance_from_F_to_its_1_nearest_As_Å": [1.663, 1.663, 1.664, 1.664, 1.665]}, "charge_0": {"change_in_formation_energy_meV": [219, 106, 0, -97, -181], "mean_distance_from_F_to_its_1_nearest_Si_Å": [1.567, 1.567, 1.568, 1.568, 1.568], "mean_distance_from_As_to_its_3_nearest_O_Å": [1.766, 1.766, 1.768, 1.77, 1.772]}, "charge_-2": {"change_in_formation_energy_meV": [145, 77, 0, -99, -226], "mean_distance_from_F_to_its_1_nearest_Si_Å": [1.712, 1.711, 1.709, 1.706, 1.702], "mean_distance_from_As_to_its_2_nearest_O_Å": [1.821, 1.819, 1.816, 1.815, 1.819]}, "(+2/0)_above_the_valence_band_eV": [1.839, 1.745, 1.654, 1.563, 1.463], "(0/-2)_above_the_valence_band_eV": [6.955, 6.978, 6.992, 6.991, 6.97]}, "uniaxial_stress_along_[1 0 0]_unless_another_is_named": {"strain_%": [-1.0, 0.0, 1.0], "stress_GPa": [-0.8, 0.0, 0.8], "volume_change_per_unit_strain": 0.89, "band_gap_eV": [7.733, 7.702, 7.657], "rise_of_the_valence_top_beyond_its_mean_slope_meV": [0, 0, 13], "charge_+2": {"direction": ["[0 1 0]", null, "[1 1 0]"], "change_in_formation_energy_meV": [-82, 0, 17], "the_same_at_the_conduction_band_meV": [-21, 0, -73], "mean_distance_from_As_to_its_3_nearest_O_Å": [1.654, 1.653, 1.653], "mean_distance_from_F_to_its_1_nearest_As_Å": [1.664, 1.664, 1.664]}, "charge_0": {"direction": ["[1 1 0]", null, "[1 0 0]"], "change_in_formation_energy_meV": [26, 0, -60], "mean_distance_from_F_to_its_1_nearest_Si_Å": [1.568, 1.568, 1.568], "mean_distance_from_As_to_its_3_nearest_O_Å": [1.768, 1.768, 1.77]}, "charge_-2": {"direction": ["[1 1 0]", null, "[1 0 0]"], "change_in_formation_energy_meV": [7, 0, -112], "mean_distance_from_F_to_its_1_nearest_Si_Å": [1.711, 1.709, 1.707], "mean_distance_from_As_to_its_2_nearest_O_Å": [1.817, 1.816, 1.815]}, "(+2/0)_above_the_valence_band_eV": [1.708, 1.654, 1.615], "(0/-2)_above_the_valence_band_eV": [6.982, 6.992, 6.966]}}, "run_times": ["HSE06 relaxation and search for lower states of the perfect supercell, in the DFT code (144 atoms): 24 s on one H200.", "HSE06 relaxation and search for lower states, in the DFT code, 3 runs (144 atoms): 23 to 36 s each on one H200.", "HSE06 relaxations and searches for lower states under strain of the perfect supercell, in the DFT code, 2 runs (144 atoms): 36 to 37 s each on one H100.", "HSE06 relaxations and searches for lower states under strain of the perfect supercell, in the DFT code, 3 runs (144 atoms): 38 to 68 s each on one H200.", "HSE06 relaxations and searches for lower states under strain, in the DFT code, 3 runs (144 atoms): 125 to 165 s each on one H200.", "DD-r²SCAN relaxation and search for lower states of the perfect supercell, in the DFT code (144 atoms): 47 s on one H200.", "DD-r²SCAN relaxation and search for lower states, in the DFT code, 3 runs (144 atoms): 34 to 37 s each on one H200.", "r²SCAN relaxation and search for lower states of the perfect supercell, in the DFT code (144 atoms): 97 s on 8 vCPUs (AMD EPYC).", "r²SCAN relaxation and search for lower states, in the DFT code, 3 runs (144 atoms): 80 to 137 s each on 8 vCPUs (AMD EPYC)."]}